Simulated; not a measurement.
{"material": "Pbam Bi₂Al₄O₉(010) on F-43m ZnSe(110)", "family": "junctions of semiconductors and insulators", "design": {"substrate": "ZnSe", "film": "Bi2Al4O9", "fit": 1}, "method": "One abrupt interface between two stoichiometric slabs in vacuum, at 0 K, with the film strained to the substrate. Indices are on the axes of each space group's standard setting. Each crystal was relaxed beforehand in r²SCAN+rVV10 in VASP. The learned potential PET-MAD ranked its faces and endings, and with D3 chose the arrangement, and but for magnetic metals and some other magnets set the film's thinning and inner displacements and each slab's far face, which DFT holds as they are. r²SCAN+rVV10 in our DFT code (PAW, 480 eV, dipole correction) relaxed up to 6 Å on each side of the interface, and the same atoms of each slab alone, for up to three pairs of endings. The values are those of the pair with the highest work of separation less the cost of its two cuts, which is the potential's less what the bare slabs gain in DFT. Band edges are those of the unstrained bulk crystals in HSE06, plus any spin–orbit shift from r²SCAN in VASP, lined up by the atoms' potentials in each slab's middle, and followed to the interface along any field there.", "check_against_measurements": {"summary": "The valence offsets were compared with published measurements on 103 pairs, whatever face was measured, and the conduction offsets on 40, many of them derived from measured gaps. They were 0.91 and 0.93 eV off (root mean square). Half of the valence offsets were within 0.38 eV, but 19 missed by over 1 eV, and the worst by 3.9 eV. Sorted afterwards, those with a face that is said to be made neutral by a partly filled plane, or with a warning of a field, did no better than predicting no change, and those with a gap of over 6 eV were about 1.2 eV off. The work and the dipole are unchecked. About a fifth of the library was added after this comparison: most of its magnets, ordered alloys and semimetals, every crystal of over 24 atoms, and those with Pr, Nd or a noble gas.", "properties": {"valence offset": {"bar": "missed, with a mean error in a change of 0.92 eV, against a bar of 0.35 and 1.76 for predicting no change", "least_change_taken_as_resolved": "0.95 eV"}, "conduction offset": {"bar": "missed, with a mean error in a change of 0.70 eV, against a bar of 0.35 and 1.42 for predicting no change", "least_change_taken_as_resolved": "0.95 eV"}}}, "known_limit": "Our DFT code often warns that a k-mesh, which is shifted off Γ, lacks the crystal's symmetry. For 107 bulk crystals with that warning, the HSE06 gaps were within 0.1 eV of VASP's. Its effect on the slabs is untested.", "warnings": ["Only those faces of Bi₂Al₄O₉ that have small cells were tried, so it may have one of lower energy.", "Nothing tests how far the two crystals would react in time, or whether this interface could be grown. Other faces, endings or oxygen contents can give very different values."], "substrate": {"formula": "ZnSe", "space_group": "F-43m", "lattice_lengths_A": [5.645, 5.645, 5.645], "face": "(110)", "cells_in_the_ending": 1, "outer_planes_before_relaxing": "ZnSe, ZnSe at 2.0 Å", "on_the_relaxed_bare_face": "each element's outermost atom lies at a depth of 0.0 Å for Se and 0.6 Å for Zn", "hse06_gap_eV": 2.34, "r2scan_rvv10_gap_without_spin_orbit_coupling_eV": 1.87, "spin_orbit_coupling_included": true, "bare_ionisation_energy_eV": 6.18, "bare_electron_affinity_eV": 3.84}, "film": {"formula": "Bi2Al4O9", "space_group": "Pbam", "lattice_lengths_A": [7.695, 8.102, 5.677], "face": "(010)", "cells_in_the_ending": 1, "outer_planes_before_relaxing": "Bi, O₂ at 0.3 Å, Al at 1.4 Å, O₂ at 2.1 Å", "on_the_relaxed_bare_face": "each element's outermost atom lies at a depth of 0.0 Å for Bi, 0.2 Å for O and 1.5 Å for Al", "note": "The lattice lengths are the unstrained crystal's, and the bare levels the strained film's.", "hse06_gap_eV": 3.86, "r2scan_rvv10_gap_without_spin_orbit_coupling_eV": 3.17, "spin_orbit_coupling_included": true, "bare_ionisation_energy_eV": 6.48, "bare_electron_affinity_eV": 2.62}, "fit": "1 cell of Bi₂Al₄O₉(010) on 2 of ZnSe(110), with [001] along [001], in 45.1 Å² and 115 atoms; the film is strained by +3.7% and −0.6% in the plane and −1.4% along its normal", "values": {"valence_offset_eV": -1.61, "conduction_offset_eV": -0.09, "work_of_separation_J_per_m2": 0.39, "shortest_distance_across_A": 1.98, "interface_dipole_eV": -1.31, "alignment": "between types I and II, as the two conduction edges are nearly level"}, "standard_errors": {}, "definitions": {"valence_offset_eV": "The film's valence edge less the substrate's.", "conduction_offset_eV": "The film's conduction edge less the substrate's.", "work_of_separation_J_per_m2": "The energy to part the interface into two relaxed slabs, with the film still strained.", "shortest_distance_across_A": "The shortest distance between an atom of the substrate and one of the film.", "interface_dipole_eV": "How far joining raises the film's levels against the substrate's, from where a common vacuum level puts them."}, "search": ["the learned potential PET-MAD, with D3's dispersion, relaxed 32 placings, and has a work of separation of 0.39 J/m² for this one", "ZnSe ends, before relaxing and in one cell of its face, in ZnSe, ZnSe at 2.0 Å", "Bi₂Al₄O₉ ends, before relaxing and in one cell of its face, in Bi, O₂ at 0.3 Å, Al at 1.4 Å, O₂ at 2.1 Å"], "other_endings": [], "bonding": "shortest distance across 1.98 Å (O–Zn, the film's atom first); contacts within 1.17 times their covalent radii and 0.7 Å of both atoms' shortest: O–Zn 2.2 per nm² at 1.98 Å, Bi–Se 2.2 per nm² at 3.02 Å", "structure": {"cell_A": [[0.0, 5.645, 0.0], [-7.983, 0.0, 0.0], [0.0, 0.0, 56.0]], "symbols": "Zn Se Zn Se Zn Se Zn Se Zn Se Zn Se Zn Se Zn Se Zn Se Zn Se Zn Se Zn Se Zn Se Zn Se Zn Se Zn Se Zn Se Zn Se Zn Se Zn Se Bi O O Al O O Al Al O O O Al Bi O O O O Bi Al O O Al Al O O O Al Bi O O O O Bi Al O O Al Al O O O Al Bi O O O O Bi Al O O Al Al O O O Al Bi O O O O Bi Al O O Al Al O O O Al O O Bi", "substrate_atoms": 40, "positions_from_the_learned_potential_A": [[-2.0, 3.24, 8.15], [-0.0, 4.36, 7.52], [-3.99, 5.63, 9.59], [-2.0, 1.41, 9.69], [-1.99, 2.83, 11.69], [-3.99, 4.25, 11.64], [-3.99, 0.0, 13.66], [-2.0, 1.41, 13.66], [-2.0, 2.82, 15.65], [-3.99, 4.23, 15.65], [-3.99, 0.0, 17.65], [-2.0, 1.41, 17.65], [-2.0, 2.82, 19.65], [-3.99, 4.23, 19.65], [-4.01, 5.6, 21.7], [-2.01, 1.39, 21.58], [-2.06, 2.88, 23.52], [-4.03, 4.3, 23.79], [-4.11, 0.26, 25.81], [-1.96, 1.34, 25.35], [-5.99, 3.24, 8.15], [-3.99, 4.36, 7.52], [-7.98, 5.63, 9.59], [-5.99, 1.41, 9.69], [-5.99, 2.83, 11.69], [-7.98, 4.25, 11.64], [0.0, 0.0, 13.66], [-5.99, 1.41, 13.66], [-5.99, 2.82, 15.65], [0.0, 4.23, 15.65], [0.0, 0.0, 17.65], [-5.99, 1.41, 17.65], [-5.99, 2.82, 19.65], [0.0, 4.23, 19.65], [-7.95, 0.03, 21.61], [-5.96, 1.43, 21.67], [-5.91, 2.75, 23.76], [-7.93, 4.15, 23.53], [-7.84, 0.32, 25.04], [-6.09, 1.6, 25.9], [-6.44, 3.57, 48.48], [-5.54, 5.35, 48.24], [-5.2, 2.46, 47.3], [-5.71, 0.83, 46.93], [-7.5, 0.89, 46.61], [-7.63, 3.73, 46.71], [-0.42, 2.26, 45.75], [-0.44, 5.14, 45.76], [-4.76, 0.38, 45.53], [-1.54, 3.69, 45.32], [-1.66, 0.86, 45.4], [-3.29, 0.76, 44.64], [-5.64, 3.77, 44.63], [-7.37, 5.1, 44.25], [-7.37, 2.27, 44.24], [-3.42, 2.21, 43.6], [-3.35, 5.03, 43.51], [-1.81, 3.59, 43.19], [-7.15, 0.87, 43.16], [-5.49, 0.83, 42.57], [-5.48, 3.65, 42.46], [-4.38, 5.12, 41.9], [-4.38, 2.19, 41.9], [-0.39, 0.82, 41.9], [-3.29, 3.66, 41.34], [-3.29, 0.83, 41.21], [-1.61, 0.83, 40.64], [-6.97, 3.65, 40.62], [-5.41, 5.07, 40.24], [-5.41, 2.25, 40.24], [-1.42, 2.25, 39.57], [-1.41, 5.07, 39.56], [-2.98, 3.65, 39.19], [-5.6, 0.83, 39.17], [-7.28, 0.83, 38.6], [-7.28, 3.66, 38.47], [-0.4, 2.19, 37.9], [-0.39, 5.12, 37.9], [-4.39, 0.84, 37.9], [-1.49, 3.65, 37.34], [-1.49, 0.83, 37.21], [-3.17, 0.83, 36.64], [-5.79, 3.65, 36.62], [-7.35, 5.06, 36.25], [-7.36, 2.24, 36.25], [-3.37, 2.24, 35.57], [-3.36, 5.06, 35.58], [-1.8, 3.66, 35.2], [-7.16, 0.83, 35.18], [-5.48, 0.84, 34.61], [-5.48, 3.65, 34.47], [-4.38, 5.12, 33.91], [-4.38, 2.19, 33.91], [-0.39, 0.82, 33.91], [-3.3, 3.67, 33.3], [-3.28, 0.83, 33.24], [-1.62, 0.86, 32.67], [-6.95, 3.6, 32.61], [-5.42, 5.05, 32.28], [-5.36, 2.22, 32.21], [-1.42, 2.25, 31.57], [-1.41, 5.09, 31.58], [-3.11, 3.75, 31.16], [-5.49, 0.78, 31.15], [-7.13, 0.85, 30.41], [-7.23, 3.67, 30.48], [-0.38, 2.23, 30.06], [-0.36, 5.13, 30.07], [-4.04, 0.51, 30.23], [-1.22, 3.71, 29.21], [-1.3, 0.85, 29.17], [-3.1, 0.87, 28.81], [-3.48, 2.46, 28.21], [-3.5, 5.3, 27.57], [-2.15, 3.66, 27.28]], "relaxed_positions_A": [[-2.0, 3.24, 8.15], [-0.0, 4.36, 7.52], [-3.99, 5.63, 9.59], [-2.0, 1.41, 9.69], [-1.99, 2.83, 11.69], [-3.99, 4.25, 11.64], [-3.99, 0.0, 13.66], [-2.0, 1.41, 13.66], [-2.0, 2.82, 15.65], [-3.99, 4.23, 15.65], [-3.99, 0.0, 17.65], [-2.0, 1.41, 17.65], [-2.0, 2.82, 19.65], [-3.99, 4.23, 19.65], [-3.99, 5.6, 21.69], [-1.99, 1.4, 21.6], [-2.02, 2.87, 23.54], [-3.99, 4.29, 23.78], [-4.06, 0.26, 25.77], [-1.9, 1.34, 25.4], [-5.99, 3.24, 8.15], [-3.99, 4.36, 7.52], [-7.98, 5.63, 9.59], [-5.99, 1.41, 9.69], [-5.99, 2.83, 11.69], [-7.98, 4.25, 11.64], [0.0, 0.0, 13.66], [-5.99, 1.41, 13.66], [-5.99, 2.82, 15.65], [0.0, 4.23, 15.65], [0.0, 0.0, 17.65], [-5.99, 1.41, 17.65], [-5.99, 2.82, 19.65], [0.0, 4.23, 19.65], [-7.94, 0.03, 21.6], [-5.94, 1.42, 21.67], [-5.88, 2.75, 23.74], [-7.9, 4.16, 23.54], [-7.77, 0.34, 25.03], [-6.02, 1.61, 25.9], [-6.47, 3.58, 48.5], [-5.57, 5.36, 48.26], [-5.24, 2.47, 47.32], [-5.75, 0.84, 46.95], [-7.54, 0.9, 46.63], [-7.67, 3.74, 46.73], [-0.46, 2.27, 45.77], [-0.48, 5.15, 45.78], [-4.79, 0.39, 45.55], [-1.58, 3.69, 45.33], [-1.7, 0.87, 45.42], [-3.33, 0.76, 44.66], [-5.68, 3.78, 44.65], [-7.41, 5.1, 44.26], [-7.41, 2.28, 44.26], [-3.46, 2.22, 43.62], [-3.38, 5.04, 43.52], [-1.85, 3.59, 43.21], [-7.19, 0.87, 43.18], [-5.53, 0.83, 42.59], [-5.52, 3.66, 42.48], [-4.42, 5.13, 41.92], [-4.42, 2.19, 41.92], [-0.43, 0.83, 41.92], [-3.33, 3.66, 41.36], [-3.33, 0.84, 41.22], [-1.64, 0.84, 40.65], [-7.01, 3.66, 40.63], [-5.44, 5.08, 40.26], [-5.44, 2.26, 40.25], [-1.45, 2.26, 39.59], [-1.45, 5.08, 39.58], [-3.02, 3.66, 39.21], [-5.64, 0.84, 39.19], [-7.32, 0.84, 38.62], [-7.32, 3.66, 38.48], [-0.43, 2.19, 37.92], [-0.43, 5.13, 37.92], [-4.43, 0.84, 37.92], [-1.53, 3.66, 37.36], [-1.53, 0.84, 37.23], [-3.21, 0.84, 36.66], [-5.82, 3.66, 36.64], [-7.39, 5.06, 36.26], [-7.4, 2.24, 36.26], [-3.4, 2.25, 35.58], [-3.4, 5.07, 35.59], [-1.83, 3.67, 35.21], [-7.2, 0.83, 35.19], [-5.52, 0.84, 34.63], [-5.52, 3.66, 34.49], [-4.42, 5.13, 33.93], [-4.42, 2.19, 33.93], [-0.43, 0.83, 33.93], [-3.33, 3.67, 33.32], [-3.32, 0.84, 33.26], [-1.66, 0.86, 32.68], [-6.99, 3.61, 32.61], [-5.46, 5.06, 32.3], [-5.39, 2.22, 32.24], [-1.45, 2.27, 31.59], [-1.44, 5.09, 31.61], [-3.13, 3.75, 31.17], [-5.52, 0.79, 31.17], [-7.17, 0.86, 30.44], [-7.26, 3.67, 30.48], [-0.42, 2.24, 30.07], [-0.4, 5.13, 30.08], [-4.07, 0.52, 30.25], [-1.28, 3.72, 29.24], [-1.33, 0.86, 29.19], [-3.13, 0.88, 28.82], [-3.52, 2.48, 28.26], [-3.53, 5.31, 27.58], [-2.19, 3.67, 27.3]], "largest_force_eV_per_A": 0.092}, "run_times": ["structure search with the learned potential PET-MAD and D3 (115 atoms): 389 s on 16 vCPUs (AMD EPYC).", "r²SCAN+rVV10 potentials and edges of a bulk crystal in our DFT code, 2 runs (2 to 30 atoms): 5 to 7 s each on 16 vCPUs (AMD EPYC, Intel Xeon).", "HSE06 band edges of a bulk crystal in our DFT code (2 atoms): 6 s on 16 vCPUs (AMD EPYC).", "HSE06 band edges of a bulk crystal in our DFT code (30 atoms): 16 s on 60 vCPUs (AMD EPYC).", "r²SCAN+rVV10 relaxation of a slab in our DFT code, 3 runs (40 to 115 atoms): 27 to 405 s each on 16 vCPUs (AMD EPYC, Intel Xeon).", "r²SCAN+rVV10 single point of a slab in our DFT code, 3 runs (40 to 115 atoms): 45 to 175 s each on 16 vCPUs (Intel Xeon)."]}